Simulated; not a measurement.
{"formula": "Ba4RhIr2O10", "space_group": "Cmc2_1", "property": "effective masses", "method": {"name": "r²SCAN without spin–orbit coupling or phonons, as the bare bands' conductivity masses, averaged over each edge's carriers at 300 K", "program": "The DFT code and BoltzTraP2 26.3.1"}, "notes": ["A carrier's mass is the harmonic mean over directions.", "The distance to the next band is the least at one k-point, among the states within 0.1 eV of the edge.", "A density-of-states mass is that of one band with both spins which would hold as many carriers.", "Spin–orbit coupling on its heavy atoms can change the masses markedly.", "The moments are held in their order, which a real crystal may have lost at 300 K. Another order, even of nearly the same energy, can halve or double a heavy mass.", "Values are capped at 50 mₑ. A heavier mass is only rough, and the interpolation's noise can make it far too light.", "Coordinates of k are in the reciprocal axes of the conventional cell.", "The remaining notes are on the crystal's structure and ground state.", "The ground state's band edges weren't searched for again with spin–orbit coupling, so its gap with that may be too wide. The ground state's two gaps alone don't show whether spin–orbit coupling has inverted the bands.", "The magnetic orders were compared without spin–orbit coupling, which is strong on Ir, and can change which is lowest.", "r²SCAN can choose the wrong magnetic order, or give one to a crystal that really has none."], "caution": "Some of these results are doubtful; see the notes after them.", "structure": {"cell": {"a": 5.778, "b": 13.245, "c": 13.234}, "sites": [["Ba", "4a", 0, 0.0051, 0], ["Ba", "4a", 0, 0.2113, 0.2392], ["Ba", "4a", 0, 0.2894, 0.5194], ["Ba", "4a", 0, 0.4917, 0.7603], ["Rh", "4a", 0, 0.3724, 0.03], ["Ir", "4a", 0, 0.13, 0.7329], ["Ir", "4a", 0, 0.2495, 0.8807], ["O", "4a", 0, 0.0173, 0.2208], ["O", "4a", 0, 0.2106, 0.0275], ["O", "4a", 0, 0.2896, 0.7319], ["O", "4a", 0, 0.4795, 0.5421], ["O", "8b", 0.229, 0.1365, 0.848], ["O", "8b", 0.2286, 0.3602, 0.9136], ["O", "8b", 0.2456, 0.1427, 0.6329]], "relaxed_in": "r²SCAN", "starting_structure": "a guess, made by putting other elements into another crystal's structure, and relaxing or resizing it with learned potentials"}, "values": {"electron_mass_mₑ": 4.8, "electron_masses_by_direction_mₑ": {"along c": 2.3, "along a": 5.9, "along b": "over 50"}, "electron_density_of_states_mass_mₑ": 3.9, "effective_density_of_conduction_states_at_300_K_per_cm3": 1.9e+20, "conduction_bottom_at": "zone-boundary point k = (0, 1, 0)", "distance_to_the_next_conduction_band_of_its_spin_eV": 0.0, "distance_to_the_conduction_bottom_of_the_other_spin_eV": 0.37, "hole_mass_mₑ": 5.8, "hole_masses_by_direction_mₑ": {"along a": 3.6, "along c": 5.2, "along b": 22}, "hole_density_of_states_mass_mₑ": 5.8, "effective_density_of_valence_states_at_300_K_per_cm3": 3.5e+20, "valence_top_at": "near k = (0.4, 0, 0)", "distance_to_the_next_valence_band_of_its_spin_eV": 0.0, "distance_to_the_valence_top_of_the_other_spin_eV": 0.06}, "ground_state": {"method": "r²SCAN", "program": "dft", "energy_above_hull_meV_per_atom": 0, "magnetic_order": "ferromagnetic", "kind_of_order_is_decided_in_this_method": false}, "notes_on_the_results": {"notes": ["Electrons, whose edge lies at the zone-boundary point k = (0, 1, 0): 2.26 mₑ along c, 5.89 along a and 65 along b, with a harmonic mean of 4.78. Their density-of-states mass, that of one band with both spins which would hold as many carriers as all their valleys do, is 3.88 mₑ. At the edge's own wavevector, the next band of its spin lies 0.18 eV higher. Among the states within 0.1 eV of the edge, that vertical distance falls to zero. The other spin's edge lies about 0.37 eV higher.", "The valence band comes within 0.02 eV of its top at the zone-boundary point k = (0, 1, 0) too.", "HSE06 puts the valence top at zone-boundary point k = (0, 0, 0.5), so the holes' masses may differ from these.", "The gap of these bands, 0.26 eV, is well under HSE06's, 1.26, but HSE06 can overstate the gaps of such compounds, so either may be the nearer.", "The real crystal may be a metal, without these band edges.", "A check of the slopes at some points suggests that the interpolation makes the holes about 12% too heavy.", "The remaining notes are on the crystal's structure and ground state.", "The crystal's relaxation began in space group Cc with 34 atoms in the primitive cell, and ended within 0.03 Å of the higher symmetry of space group Cmc2_1.", "The magnetic order is undecided, since the lowest states are too close to rank with confidence.", "Without a U, the gap in r²SCAN of a compound with moments on an open d shell can be several times too narrow."], "on_the_method": {"known_error": "We have no test on magnets or on bands as narrow as its electrons' and holes', whose masses depend strongly on the functional, and whose real carriers often hop as small polarons."}}, "run_times": {"this_property": ["r²SCAN single point with band energies, 5 runs (34 atoms, 80 k-points, spin-polarised): from 64 s (bands at 60 k-points) to 7.0 min (bands at 320 k-points) on 16 vCPUs (AMD EPYC), summing to 21 min.", "BoltzTraP2, band interpolation and Boltzmann transport (34 atoms, 21 bands, 354 irreducible k-points): 11 s on 4 vCPUs (AMD EPYC).", "Together these used 5.7 vCPU-hours."]}}